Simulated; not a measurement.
{"series": "Ordered monolayers: R = butyl; diamond(111), with one H on each top C atom; 5.21 molecules per nm²", "what_changes": "the head", "about": "These values are gathered from the members' own records, and the series may have further members that aren't given here. A pair of members is compared in the methods that have both. The methods disagree on it if two put it in opposite orders, each by more than any stated margin, and it's otherwise too close to tell if one is within that margin. Signs are counted likewise. A percentage is null where the mean size is within the margin. Agreement between methods doesn't show that they're right.", "quantities": [{"quantity": "the energy of the equation, per molecule, in eV", "methods_and_checks": ["Plane-wave PAW DFT in VASP 6.6.1, at 0 K with no vibrations. rev-vdW-DF2 relaxed the structures, and r²SCAN+rVV10, optB88-vdW and BEEF-vdW are single points on those. These calculations missed our marks against measured monolayers, as their changes of work function are off by 69 to 87%, mostly too negative, and their energies are unchecked. A second, harder search of 55 random layers found a packing over 0.1 eV lower for 3 of them, by up to 0.3 eV (16%). It moved their changes of work function, which depend strongly on the packing, by about 0.14 eV (12%) on average, and by up to 1.6 eV."], "members": [{"member": "C–H* + R–CH=CH₂ → C–CH₂CH₂R*", "rev-vdW-DF2": -0.63, "r²SCAN+rVV10": -0.7, "optB88-vdW": -0.75, "BEEF-vdW": -0.18}, {"member": "C–H* + R–C≡CH → C–CH=CHR*", "rev-vdW-DF2": -1.52, "r²SCAN+rVV10": -1.58, "optB88-vdW": -1.64, "BEEF-vdW": -1.11}], "agreement": {"margin": 0.1, "all methods": {"on_each_member's_sign": {"agree": 2, "disagree": 0}, "on_each_pair's_order": {"agree": 1, "disagree": 0}}, "r²SCAN+rVV10 against rev-vdW-DF2": {"on_each_member's_sign": {"agree": 2, "disagree": 0}, "on_each_pair's_order": {"agree": 1, "disagree": 0}, "mean_difference": -0.065, "mean_absolute_difference_as_percent_of_the_mean_size": 6.0, "mean_absolute_difference_in_changes_between_members_as_percent_of_their_mean_size": 1.1}, "optB88-vdW against rev-vdW-DF2": {"on_each_member's_sign": {"agree": 2, "disagree": 0}, "on_each_pair's_order": {"agree": 1, "disagree": 0}, "mean_difference": -0.12, "mean_absolute_difference_as_percent_of_the_mean_size": 11.2, "mean_absolute_difference_in_changes_between_members_as_percent_of_their_mean_size": 0.0}, "BEEF-vdW against rev-vdW-DF2": {"on_each_member's_sign": {"agree": 2, "disagree": 0}, "on_each_pair's_order": {"agree": 1, "disagree": 0}, "mean_difference": 0.43, "mean_absolute_difference_as_percent_of_the_mean_size": 40.0, "mean_absolute_difference_in_changes_between_members_as_percent_of_their_mean_size": 4.5}}}, {"quantity": "the change of work function, in eV", "methods_and_checks": ["Plane-wave PAW DFT in VASP 6.6.1, at 0 K with no vibrations. rev-vdW-DF2 relaxed the structures, and r²SCAN+rVV10, optB88-vdW and BEEF-vdW are single points on those. These calculations missed our marks against measured monolayers, as their changes of work function are off by 69 to 87%, mostly too negative, and their energies are unchecked. A second, harder search of 55 random layers found a packing over 0.1 eV lower for 3 of them, by up to 0.3 eV (16%). It moved their changes of work function, which depend strongly on the packing, by about 0.14 eV (12%) on average, and by up to 1.6 eV."], "members": [{"member": "C–H* + R–CH=CH₂ → C–CH₂CH₂R*", "rev-vdW-DF2": -0.46, "r²SCAN+rVV10": -0.42, "optB88-vdW": -0.44, "BEEF-vdW": -0.43}, {"member": "C–H* + R–C≡CH → C–CH=CHR*", "rev-vdW-DF2": -0.46, "r²SCAN+rVV10": -0.41, "optB88-vdW": -0.42, "BEEF-vdW": -0.42}], "agreement": {"margin": 0.3, "all methods": {"on_each_member's_sign": {"agree": 2, "disagree": 0}, "on_each_pair's_order": {"agree": 0, "disagree": 0, "too_close_to_tell": 1}}, "r²SCAN+rVV10 against rev-vdW-DF2": {"on_each_member's_sign": {"agree": 2, "disagree": 0}, "on_each_pair's_order": {"agree": 0, "disagree": 0, "too_close_to_tell": 1}, "mean_difference": 0.045, "mean_absolute_difference_as_percent_of_the_mean_size": 9.8, "mean_absolute_difference_in_changes_between_members_as_percent_of_their_mean_size": null}, "optB88-vdW against rev-vdW-DF2": {"on_each_member's_sign": {"agree": 2, "disagree": 0}, "on_each_pair's_order": {"agree": 0, "disagree": 0, "too_close_to_tell": 1}, "mean_difference": 0.03, "mean_absolute_difference_as_percent_of_the_mean_size": 6.5, "mean_absolute_difference_in_changes_between_members_as_percent_of_their_mean_size": null}, "BEEF-vdW against rev-vdW-DF2": {"on_each_member's_sign": {"agree": 2, "disagree": 0}, "on_each_pair's_order": {"agree": 0, "disagree": 0, "too_close_to_tell": 1}, "mean_difference": 0.035, "mean_absolute_difference_as_percent_of_the_mean_size": 7.6, "mean_absolute_difference_in_changes_between_members_as_percent_of_their_mean_size": null}}}]}